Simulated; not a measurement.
{"formula": "FrLi2H3", "space_group": "Cmcm", "property": "band gap", "method": {"name": "HSE06, without phonons or spin–orbit coupling, but for the values that name the coupling", "program": "dft", "known_error": "In our tests on crystals other than halides to which it gave 4 to 6 eV, HSE06 missed 14 measured band gaps by 0.4 eV on average, nearly always too narrow, and 28 edges of absorption by as much, either way."}, "notes": ["HSE06's band edges were sought on its k-mesh, at points where the ground state's bands lie at or near their edges, and where its own levels pointed to a narrower gap. So a place that symmetry doesn't fix is usually taken from those bands, and is only rough.", "The change that spin–orbit coupling makes to the gap is from HSE06 made self-consistent with it.", "Coordinates of k are in the reciprocal axes of the conventional cell.", "The remaining notes are on the crystal's structure and ground state.", "Nearly all the compounds of Fr from which the hull is built are copies of like elements' compounds, so a missing competing phase is likelier than usual."], "structure": {"cell": {"a": 8.444, "b": 10.829, "c": 4.995}, "sites": [["Fr", "4c", 0, 0.1811, 0.25], ["Li", "8e", 0.3474, 0, 0], ["H", "4c", 0, 0.5679, 0.25], ["H", "8g", 0.237, 0.9132, 0.25]], "relaxed_in": "r²SCAN", "starting_structure": "a guess, made by putting other elements into another crystal's structure, with its cell estimated from like compounds, by learned potentials and a fit to DFT's volumes"}, "values": {"band_gap_eV": 4.25, "gap_type": "indirect, but nearly direct", "valence_top_at": "near k = (0.28, 0.45, 0)", "conduction_bottom_at": "near k = (0, 1, 0.48)", "least_direct_gap_eV": 4.27, "least_direct_gap_at": "near k = (0, 1, 0.48)", "band_gap_with_spin_orbit_eV": 4.23, "gap_type_with_spin_orbit": "direct, or nearly so", "least_direct_gap_with_spin_orbit_eV": 4.23}, "ground_state": {"method": "r²SCAN", "program": "dft", "energy_above_hull_meV_per_atom": 31, "band_gap_eV": 3.75, "band_gap_with_spin_orbit_eV": 3.73, "magnetic_order": "none"}, "run_times": {"this_property": ["HSE06 single point with band energies, 2 runs (12 atoms): 10 s (16 k-points, bands at 2 k-points) and 20 s (36 k-points, bands at 8 k-points) on 16 vCPUs (Intel Xeon).", "HSE06+SOC single point with band energies (12 atoms, 16 k-points, bands at 2 k-points): 2.1 min on 32 vCPUs (AMD EPYC).", "Together these used 74 vCPU-minutes."]}}